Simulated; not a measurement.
{"reaction": "Ta(CH3)3Cl2 + SiF2 → Ta(SiF2CH3)(CH3)2Cl2", "what": "Insertion in the gas: SiF2 inserts into the Ta–CH3 bond.", "about": "One reaction of two uncharged molecules in the gas. The first is a precursor for atomic layer or chemical vapour deposition, a fragment of one or the product of its earlier exchanges, and the other a co-reactant, etchant, by-product or radical that it may meet. Such reactions run where doses overlap, and are only analogues of those on a surface. The reaction was listed by rule, so the same pair may react faster in another way, and its molecules may never have been made. Each is taken as a monomer, though some, such as BH3 and many of Al's, dimerise. Formulas show which atoms are joined, and no multiple bonds.", "method": {"program": "PySCF 2.15.1, in Gaussian basis sets with density fitting. Elements beyond Kr have scalar-relativistic core potentials, and lighter ones no relativity.", "search": "The learned potential OrbMol-v2 searched each molecule's shapes, conformers and spins. It sought the path from random guesses with the bonds half made, and by drawing the free molecules together, and followed each saddle down on both sides. Isomers of one complex are taken to interconvert freely.", "structures": "The lowest few forms of each molecule and the lowest path's saddles were relaxed in ωB97X-D3(BJ), in def2-TZVP with def2-SVP on C and H. So were that path's intermediates, and the reactants' complex and the deepest one where the potential binds them by over 34 kJ/mol, in one whole spin. That functional also gave the harmonic vibrations (by finite differences), the dipoles, the Mayer bond orders and the Hirshfeld charges, whose free atoms are spherical, spin-restricted Hartree–Fock ones.", "energies": "Single points on those structures in def2-TZVPD, with no counterpoise correction. ωB97M-V is the main method, and each molecule has the spin that is lowest in it. Open shells are unrestricted, and so is a singlet saddle, pair's complex or molecule with a partly filled d shell, where ωB97X-D3(BJ) finds that lower. Those states were tested for stability only in that functional, from which the others start. The d⁰ molecules of Cr, Ru and Os were tested too, unless a doubt says otherwise, but are taken as open shells only where all four functionals prefer that by 8 kJ/mol or more, since exact exchange favours it. Other singlet molecules are restricted and untested. r²SCAN has no exact exchange, and usually puts barriers too low. Spin–orbit coupling is left out, but for the levels of free O, OH and halogen atoms, which are from separate first-order PBE0 runs in our DFT code.", "CCSD(T)": "On restricted Hartree–Fock orbitals with a frozen core, in def2-TZVPP, plus MP2's change on going to def2-QZVPP. It isn't extrapolated to a complete basis. Transition metals' outer s and p shells, and the d shells of Ga to Br and In to I, are correlated in these valence bases with no counterpoise correction, which overbinds their saddles and complexes (by up to 26 kJ/mol, or 39%, in a few tests in MP2).", "thermal_terms": "Ideal gases at 1 bar, of rigid rotors with unscaled harmonic vibrations, each in one conformer. The entropy of modes under about 100 cm⁻¹ is damped by Grimme's formula. All the methods share these terms."}, "known_errors": ["Against measurements on small molecules, ωB97M-V missed three of our five marks. Its reaction enthalpies are off by 7 kJ/mol on average (8%) in 27 cases with no transition metal, which passed, and by 20 (24%) in 14 with one, which missed. Its 16 rates of abstraction are off threefold on average, which passed. Its 12 other rates are off twentyfold, and their changes between like cases by 106%, which missed. The worst are its only two of transition metals: Ti(NMe2)4 with NH3 is ten million times too slow, for no known reason, and Fe(CO)4 with H2, which changes spin, 20,000 times too fast. Its 20 activation energies are off by 7 kJ/mol (42%), which missed. In that order CCSD(T), which lacks that Ti case, is off by 6%, 16%, elevenfold, eightfold and 21%. Four more cases have no calculated rate. Nearly all the rates are of silanes and germanes, and none is of Mo, W, Ru, Rh or Ir, nor of an exchange between centres, a silylation, an addition to an oxo or a transfer of O.", "In 47 random cases with a rate, most of them small, a separate search from other random starts gave one over ten times higher in 1 (2%), by 300,000 times, and over ten times lower in 2.", "DFT refines only the potential's lowest saddle for a stage, unless that fails. "], "molecules": {"Ta(CH3)3Cl2": {"spin": "singlet", "reacting_bonds": ["Ta–C 2.14 Å, order 1.10"], "charges_e": ["Ta +0.68"], "dipole_D": 0.05, "symmetry_number": 6}, "SiF2": {"spin": "singlet", "dipole_D": 1.09, "symmetry_number": 2}, "Ta(SiF2CH3)(CH3)2Cl2": {"spin": "singlet", "reacting_bonds": ["Ta–Si 2.62 Å, order 0.94", "Si–C 1.85 Å, order 1.14"], "charges_e": ["Ta +0.57", "Si +0.34"], "dipole_D": 3.12, "symmetry_number": 1}}, "the_parted_bond_in_the_product": "Ta–C 3.93 Å, order 0.00", "reaction_enthalpy_at_298_K_kJ_mol": {"ωB97M-V": -131.7, "PW6B95-D3(BJ)": -146.1, "PBE0-D3(BJ)": -160.0, "r²SCAN-D4": -162.8, "CCSD(T)": -140.1, "range": "31.1 kJ/mol, 21% of their mean size", "signs": "agree"}, "of_which_zero_point_kJ_mol": 9.4, "reaction_entropy_at_298_K_J_mol_K": -163.1, "ωB97M-V_reaction_free_energy_at_1_bar_kJ_mol": {"100 °C": -70.6, "200 °C": -54.2, "300 °C": -38.0, "400 °C": -22.0}, "paths": [{"whole_spin": "singlet", "tries": 128, "path": "The lowest found, which DFT didn't confirm whole, so it has no rate. A lower one may exist.", "stages": [{"no_saddle_in_DFT": "The potential has one between the reactants' complex and the product. DFT converged one from it, but its descents didn't reach those minima.", "electronic_energy_of_the_potentials_saddle_over_the_free_reactants_kJ_mol": {"ωB97M-V": -12.6, "PW6B95-D3(BJ)": -21.0, "PBE0-D3(BJ)": -23.9, "r²SCAN-D4": -23.7, "range": "11.3 kJ/mol, 56% of their mean size", "signs": "agree"}}], "lowest_complexes_found": [{"what": "the reactants' complex", "enthalpy_over_the_free_reactants_at_298_K_kJ_mol": {"ωB97M-V": -17.4, "PW6B95-D3(BJ)": -21.4, "PBE0-D3(BJ)": -17.7, "r²SCAN-D4": -19.6, "range": "4.0 kJ/mol, 21% of their mean size", "signs": "agree"}, "entropy_at_298_K_J_mol_K": -151.1, "parting": ["Ta–C 2.14 Å, order 1.12"], "forming": ["Ta–Si 3.83 Å, order 0.03", "Si–C 3.74 Å, order 0.00"], "other_bonds_between_the_two": ["Cl–Si 2.78 Å, order 0.23"], "charge_on_the_first_reactants_atoms_e": 0.09}]}], "run_times": ["search over shapes, conformers and spins, with the learned potential OrbMol-v2, 3 runs (3 to 18 atoms): 10 to 73 s each on 4 vCPUs (AMD EPYC).", "ωB97X-D3(BJ) relaxations and vibrations, and single points in four functionals, in PySCF (15 atoms): 556 s on 8 vCPUs (AMD EPYC).", "ωB97X-D3(BJ) relaxations and vibrations, and single points in four functionals, in PySCF (3 atoms): 40 s on 4 vCPUs (AMD EPYC).", "ωB97X-D3(BJ) relaxations and vibrations, and single points in four functionals, in PySCF (18 atoms): 1,985 s on 16 vCPUs (AMD EPYC).", "search for a reaction's path, with the learned potential OrbMol-v2, 2 runs (18 atoms): 476 to 628 s each on 16 vCPUs (AMD EPYC).", "ωB97X-D3(BJ) saddle search and vibrations, and single points in four functionals, in PySCF (18 atoms): 11,617 s on 16 vCPUs (AMD EPYC).", "ωB97X-D3(BJ) relaxation of a complex, its vibrations, and single points in four functionals, in PySCF (18 atoms): 1,385 s on 16 vCPUs (Intel Xeon).", "CCSD(T) in a triple-zeta basis, and MP2 in that and a quadruple-zeta one, in PySCF (15 atoms): 2,307 s on 16 vCPUs (AMD EPYC).", "CCSD(T) in a triple-zeta basis, and MP2 in that and a quadruple-zeta one, in PySCF (3 atoms): 43 s on 4 vCPUs (AMD EPYC).", "CCSD(T) in a triple-zeta basis, and MP2 in that and a quadruple-zeta one, in PySCF (18 atoms): 12,108 s on 32 vCPUs (Intel Xeon)."]}